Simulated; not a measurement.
{"formula": "CaTa2O3(PO4)2", "space_group": "C2/c", "property": "phonon spectrum", "method": {"name": "harmonic phonons by finite displacements in r²SCAN", "program": "The DFT code for the forces and phonopy 4.13 for the interpolation, with our own scripts for the force constants and sums", "known_error": "In our tests of r²SCAN on insulators without moments, the highest optical frequency at Γ, without any longitudinal shift, was typically 1.3% from the measured one (91 crystals) and the entropy at 298 K 1.2% (62), with nine in ten within about 6 and 4%, but one soft polar mode was 30% too low."}, "notes": ["The force constants are from frozen waves at 6 distinct wavevectors, on a superlattice that is at least 10 Å across.", "The LO–TO splitting is from Born charges and ε∞ found by perturbation theory with r²SCAN.", "The optical frequencies at Γ are without the shift of the longitudinal modes.", "The sums over the modes are given whether or not the crystal survives to each temperature, and leave out anharmonicity and thermal expansion.", "An instability between the calculated wavevectors could be missed, as could a weak one to a uniform strain.", "The Debye temperature is that of a Debye spectrum with the same mean frequency, and can lie far from the usual one, which rests on the sound waves.", "The dispersion's lines are in the reciprocal axes of the conventional cell, and run from Γ up to the wave that doubles the primitive cell. A point with * is interpolated, which is least sure for the lowest branches, and can make a real mode imaginary. At ζ = 0 the longitudinal modes have their shift for that direction. Only the lowest and the highest modes are listed, and … stands for the rest.", "Wavevectors q are in the reciprocal axes of the conventional cell.", "The values leave out spin–orbit coupling.", "The remaining notes are on the crystal's structure and ground state.", "In a wide-gap oxide of Ti, V, Nb, Ta, Mo or W, the gap in r²SCAN is typically 0 to 15% below the measured edge of absorption, by our tests."], "values": {"has_imaginary_modes": false, "highest_frequency_cm-1": 1214, "optical_frequencies_at_gamma_cm-1": [62, 66, 77, 94, 112, 113, 122, 124, 125, 142, 146, 148, 155, 162, 169, 174, 179, 180, 183, 192, 204, 208, 210, 216, 217, 227, 235, 237, 238, 239, 247, 248, 256, 275, 277, 277, 288, 290, 297, 305, 309, 315, 317, 330, 346, 349, 350, 377, 400, 400, 409, 419, 425, 440, 440, 447, 451, 453, 458, 541, 546, 556, 558, 570, 573, 584, 591, 614, 622, 626, 631, 649, 652, 659, 715, 830, 918, 968, 975, 975, 976, 980, 980, 1037, 1044, 1062, 1068, 1092, 1092, 1126, 1131, 1134, 1185], "highest_longitudinal_frequency_at_gamma_cm-1": 1213, "frequencies_at_zone_boundary_cm-1": {"q = (1/2, 1/2, 0)": [48, 57, 59, 65, 90, 94, 95, 110, 110, 120, 127, 128, 135, 138, 146, 151, 154, 168, 170, 180, 180, 188, 191, 203, 208, 209, 215, 230, 230, 235, 238, 239, 248, 253, 256, 264, 268, 273, 277, 283, 298, 305, 309, 310, 316, 327, 330, 350, 354, 360, 384, 388, 413, 419, 425, 427, 434, 448, 448, 449, 455, 461, 542, 544, 556, 558, 574, 575, 587, 589, 616, 619, 630, 631, 649, 651, 658, 741, 915, 927, 970, 971, 976, 977, 980, 980, 1041, 1046, 1064, 1064, 1092, 1116, 1126, 1132, 1187, 1193], "q = (1, 0, 0)": [55, 55, 67, 69, 77, 80, 101, 103, 116, 125, 133, 136, 142, 145, 146, 153, 158, 164, 168, 179, 184, 195, 197, 198, 206, 211, 219, 224, 226, 233, 238, 239, 240, 242, 255, 269, 270, 271, 274, 282, 293, 294, 304, 307, 316, 325, 329, 356, 367, 372, 378, 402, 413, 413, 417, 425, 430, 445, 450, 451, 455, 458, 536, 550, 554, 559, 569, 584, 585, 592, 619, 622, 625, 633, 650, 651, 653, 822, 833, 923, 974, 975, 976, 976, 979, 981, 1032, 1048, 1062, 1066, 1083, 1120, 1137, 1138, 1168, 1212], "q = (1, 0, 1/2)": [66, 66, 74, 74, 87, 87, 98, 98, 116, 116, 135, 135, 160, 160, 168, 168, 172, 172, 184, 184, 190, 190, 201, 201, 210, 210, 227, 227, 231, 231, 244, 244, 260, 260, 265, 265, 273, 273, 276, 276, 301, 301, 305, 305, 308, 308, 352, 352, 370, 370, 379, 379, 398, 398, 418, 418, 432, 432, 441, 441, 464, 464, 541, 541, 561, 561, 570, 570, 587, 587, 624, 624, 631, 631, 660, 660, 781, 781, 806, 806, 973, 973, 977, 977, 1026, 1026, 1041, 1041, 1091, 1091, 1101, 1101, 1128, 1128, 1160, 1160], "q = (1/2, 1/2, 1/2)": [67, 67, 78, 80, 93, 101, 102, 112, 120, 127, 130, 133, 144, 158, 164, 164, 166, 174, 183, 183, 187, 191, 197, 202, 204, 220, 221, 226, 235, 239, 241, 248, 259, 261, 266, 270, 273, 277, 285, 288, 288, 299, 303, 305, 311, 314, 341, 346, 369, 370, 378, 384, 398, 400, 413, 422, 428, 434, 437, 450, 455, 466, 537, 543, 560, 565, 572, 579, 582, 585, 626, 626, 628, 633, 656, 662, 784, 790, 799, 805, 974, 975, 976, 976, 1027, 1028, 1036, 1043, 1083, 1091, 1103, 1106, 1134, 1135, 1145, 1162], "q = (0, 0, 1/2)": [76, 76, 86, 86, 90, 90, 107, 107, 130, 130, 139, 139, 153, 153, 160, 160, 169, 169, 179, 179, 191, 191, 202, 202, 208, 208, 225, 225, 237, 237, 254, 254, 257, 257, 259, 259, 266, 266, 286, 286, 295, 295, 310, 310, 318, 318, 340, 340, 370, 370, 383, 383, 399, 399, 416, 416, 436, 436, 442, 442, 459, 459, 538, 538, 564, 564, 574, 574, 585, 585, 626, 626, 633, 633, 658, 658, 792, 792, 797, 797, 974, 974, 977, 977, 1027, 1027, 1040, 1040, 1084, 1084, 1117, 1117, 1133, 1133, 1148, 1148]}, "dispersion_cm-1": {"(ζ, 0, 0)": {"ζ = 0": [0, 0, 0, 62, 66, 77, 94, 112, 113, 122, 125, 125, 142, 146, 148, 155, 162, "…", 1118, 1126, 1134, 1185, 1211], "ζ = 1/2*": [35, 35, 61, 74, 74, 93, 95, 102, 115, 118, 126, 132, 136, 140, 143, "…", 1124, 1127, 1135, 1179, 1211], "ζ = 1": [55, 55, 67, 69, 77, 80, 101, 103, 116, 125, 133, 136, 142, 145, 146, "…", 1120, 1137, 1138, 1168, 1212]}, "(0, ζ, 0)": {"ζ = 0": [0, 0, 0, 62, 66, 77, 94, 112, 113, 122, 124, 132, 142, 147, 148, 155, 162, "…", 1110, 1126, 1131, 1183, 1185], "ζ = 1/2*": [42, 47, 62, 66, 72, 87, 90, 111, 114, 122, 130, 134, 137, 149, 152, "…", 1122, 1124, 1139, 1176, 1196], "ζ = 1": [55, 55, 67, 69, 77, 80, 101, 103, 116, 125, 133, 136, 142, 145, 146, "…", 1120, 1137, 1138, 1168, 1212]}, "(0, 0, ζ)": {"ζ = 0": [0, 0, 0, 62, 66, 77, 96, 112, 113, 122, 125, 125, 142, 146, 148, 155, 165, "…", 1126, 1126, 1134, 1154, 1185], "ζ = 1/4*": [46, 48, 75, 76, 89, 93, 96, 107, 119, 126, 136, 138, 145, 148, 153, "…", 1117, 1132, 1141, 1150, 1166], "ζ = 1/2": [76, 76, 86, 86, 91, 91, 107, 107, 130, 130, 139, 139, 153, 153, 160, 160, 169, 169, 179, 179, 191, 191, 202, 202, 208, 208, 225, 225, 237, 237, "…", 1040, 1040, 1084, 1084, 1117, 1117, 1133, 1133, 1148, 1148]}}, "density_of_states": {"bin_width_cm-1": 100, "percent_of_modes": [7, 18, 19, 11, 10, 8, 7, 2, 2, 5, 7, 5, 0]}, "mean_frequency_cm-1": 459, "mean_frequency_by_element_cm-1": {"Ca": 210, "Ta": 187, "P": 652, "O": 496}, "debye_temperature_of_the_mean_frequency_K": 880, "widest_gap_cm-1": 70, "branch_groups": [{"branches": 62, "range_cm-1": [0, 466], "kinetic_energy_percent": {"O": 66, "Ta": 19}}, {"branches": 8, "range_cm-1": [536, 592], "kinetic_energy_percent": {"O": 67, "P": 31}}, {"branches": 4, "range_cm-1": [614, 637], "kinetic_energy_percent": {"O": 66, "P": 32}}, {"branches": 6, "range_cm-1": [647, 945], "kinetic_energy_percent": {"O": 89}}, {"branches": 16, "range_cm-1": [967, 1214], "kinetic_energy_percent": {"O": 74, "P": 26}}], "zero_point_energy_meV_per_atom": 85.3, "vibrational_free_energy_meV_per_atom": {"50 K": 85, "100 K": 84, "200 K": 76, "298 K": 61, "600 K": -16, "1000 K": -171}, "vibrational_entropy_J_per_K_mol_atoms": {"50 K": 1.1, "100 K": 4.3, "200 K": 11.3, "298 K": 17.3, "600 K": 31.1, "1000 K": 42.8}, "isochoric_heat_capacity_J_per_K_mol_atoms": {"50 K": 2.5, "100 K": 7.0, "200 K": 13.3, "298 K": 17.0, "600 K": 21.9, "1000 K": 23.7}, "isochoric_specific_heat_at_298_K_J_per_g_K": 0.424, "mean_on_site_force_constant_N_per_m": {"Ca": 124, "Ta": 562, "P": 997, "O": 326}, "rms_displacement_along_one_axis_at_298_K_Å": {"Ca": 0.09, "Ta": 0.062, "P": 0.064, "O": 0.094}, "rms_displacement_along_one_axis_at_0_K_Å": {"Ca": 0.049, "Ta": 0.027, "P": 0.038, "O": 0.059}, "rms_displacement_by_axis_at_298_K_Å": {"Ca": {"a": 0.099, "b": 0.079, "c": 0.092}, "Ta": {"a": 0.06, "b": 0.062, "c": 0.063}, "P": {"a": 0.062, "b": 0.07, "c": 0.061}, "O": {"a": 0.097, "b": 0.093, "c": 0.092}}}, "structure": {"cell": {"a": 14.969, "b": 10.793, "c": 5.225, "beta": 93.75}, "sites": [["Ca", "4e", 0, 0.1057, 0.25], ["Ta", "8f", 0.1245, 0.3795, 0.2329], ["P", "8f", 0.1482, 0.1671, 0.7431], ["O", "4e", 0, 0.3319, 0.25], ["O", "8f", 0.0841, 0.0689, 0.6352], ["O", "8f", 0.1117, 0.4756, 0.9268], ["O", "8f", 0.1199, 0.2154, 0.0045], ["O", "8f", 0.1502, 0.2743, 0.5491], ["O", "8f", 0.244, 0.1149, 0.7868]], "relaxed_in": "r²SCAN", "starting_structure": "a guess, made by putting other elements into another crystal's structure, and relaxing or resizing it with learned potentials"}, "ground_state": {"method": "r²SCAN", "program": "dft", "energy_above_hull_meV_per_atom": 0, "magnetic_order": "none"}, "notes_on_the_results": {"notes": ["The zone's boundary is listed only where a wave doubles the cell. The softest mode there has 72% of its kinetic energy on Ta and 22% on O, and moves the atoms mostly along c."]}, "run_times": {"this_property": ["r²SCAN single point, 220 runs: from 12 s (32 atoms, 64 k-points) to 2.2 min (64 atoms, 32 k-points) on 16 vCPUs, summing to 2.7 h.", "r²SCAN DFPT permittivity and Born charges with their ground state (32 atoms, 30 k-points, further k-points of its own for the field's response): 26 s on 16 vCPUs (AMD EPYC).", "phonopy, phonon spectrum and thermal properties from given force constants (32 atoms): 25 s on 4 vCPUs (Intel Xeon).", "phonopy, phonon density of states from given force constants (32 atoms): 8 s on 4 vCPUs (Intel Xeon).", "phonopy, phonon dispersion from given force constants (32 atoms): 2 s on 4 vCPUs (Intel Xeon).", "Together these used 43 vCPU-hours."]}}